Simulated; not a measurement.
{"material": "P4/nmm SnO(001) on F-43m LiAlSi(100)", "family": "junctions of semiconductors and insulators", "design": {"substrate": "LiAlSi", "film": "SnO", "fit": 1}, "method": "One abrupt interface between two stoichiometric slabs in vacuum, at 0 K, with the film strained to the substrate. Indices are on the axes of each space group's standard setting. Each crystal was relaxed beforehand in r²SCAN+rVV10 in VASP. The learned potential PET-MAD ranked its faces and endings, and with D3 chose the arrangement, and but for magnetic metals and some other magnets set the film's thinning and inner displacements and each slab's far face, which DFT holds as they are. r²SCAN+rVV10 in our DFT code (PAW, 480 eV, dipole correction) relaxed up to 6 Å on each side of the interface, and the same atoms of each slab alone, for up to three pairs of endings. The values are those of the pair with the highest work of separation less the cost of its two cuts, which is the potential's less what the bare slabs gain in DFT. Band edges are those of the unstrained bulk crystals in HSE06, plus any spin–orbit shift from r²SCAN in VASP, lined up by the atoms' potentials in each slab's middle, and followed to the interface along any field there.", "check_against_measurements": {"summary": "The valence offsets were compared with published measurements on 103 pairs, whatever face was measured, and the conduction offsets on 40, many of them derived from measured gaps. They were 0.91 and 0.93 eV off (root mean square). Half of the valence offsets were within 0.38 eV, but 19 missed by over 1 eV, and the worst by 3.9 eV. Sorted afterwards, those with a face that is said to be made neutral by a partly filled plane, or with a warning of a field, did no better than predicting no change, and those with a gap of over 6 eV were about 1.2 eV off. The work and the dipole are unchecked. About a fifth of the library was added after this comparison: most of its magnets, ordered alloys and semimetals, every crystal of over 24 atoms, and those with Pr, Nd or a noble gas.", "properties": {"valence offset": {"bar": "missed, with a mean error in a change of 0.92 eV, against a bar of 0.35 and 1.76 for predicting no change", "least_change_taken_as_resolved": "0.95 eV"}, "conduction offset": {"bar": "missed, with a mean error in a change of 0.70 eV, against a bar of 0.35 and 1.42 for predicting no change", "least_change_taken_as_resolved": "0.95 eV"}}}, "known_limit": "Our DFT code often warns that a k-mesh, which is shifted off Γ, lacks the crystal's symmetry. For 107 bulk crystals with that warning, the HSE06 gaps were within 0.1 eV of VASP's. Its effect on the slabs is untested.", "warnings": ["Nothing tests how far the two crystals would react in time, or whether this interface could be grown. Other faces, endings or oxygen contents can give very different values."], "caution": "Some of these results are doubtful; see the notes after them.", "substrate": {"formula": "LiAlSi", "space_group": "F-43m", "lattice_lengths_A": [5.909, 5.909, 5.909], "face": "(100)", "cells_in_the_ending": 2, "outer_planes_before_relaxing": "Si, Li₂Al₂ at 1.5 Å, Si₂ at 3.0 Å", "on_the_relaxed_bare_face": "each element's outermost atom lies at a depth of 0.0 Å for Si, 1.2 Å for Li and 1.9 Å for Al", "hse06_gap_eV": 0.46, "r2scan_rvv10_gap_without_spin_orbit_coupling_eV": 0.27, "spin_orbit_coupling_included": false, "bare_ionisation_energy_eV": 5.01, "bare_electron_affinity_eV": 4.54}, "film": {"formula": "SnO", "space_group": "P4/nmm", "lattice_lengths_A": [3.797, 3.797, 4.771], "face": "(001)", "cells_in_the_ending": 1, "outer_planes_before_relaxing": "Sn, O₂ at 1.2 Å, Sn at 2.3 Å", "on_the_relaxed_bare_face": "each element's outermost atom lies at a depth of 0.0 Å for Sn and 1.2 Å for O", "note": "The lattice lengths are the unstrained crystal's, and the bare levels the strained film's.", "hse06_gap_eV": 0.24, "r2scan_rvv10_gap_without_spin_orbit_coupling_eV": -0.01, "spin_orbit_coupling_included": true, "bare_ionisation_energy_eV": 4.38, "bare_electron_affinity_eV": 4.14}, "fit": "5 cells of SnO(001) on 4 of LiAlSi(100), with [2-10] along [01-1], in 69.8 Å² and 196 atoms; the film is strained by −1.6% and −1.6% in the plane and +1.3% along its normal", "values": {"valence_offset_eV": -0.07, "conduction_offset_eV": -0.29, "work_of_separation_J_per_m2": 0.55, "shortest_distance_across_A": 2.46, "interface_dipole_eV": -0.69, "alignment": "between types I and II, as the two valence edges are nearly level"}, "standard_errors": {"work_of_separation_J_per_m2": 0.04, "valence_offset_eV": 0.23, "conduction_offset_eV": 0.23, "interface_dipole_eV": 0.45, "shortest_distance_across_A": 0.11}, "definitions": {"valence_offset_eV": "The film's valence edge less the substrate's.", "conduction_offset_eV": "The film's conduction edge less the substrate's.", "work_of_separation_J_per_m2": "The energy to part the interface into two relaxed slabs, with the film still strained.", "shortest_distance_across_A": "The shortest distance between an atom of the substrate and one of the film.", "interface_dipole_eV": "How far joining raises the film's levels against the substrate's, from where a common vacuum level puts them.", "standard_errors": "Rough allowances for tied endings, a field in a slab, charge in r²SCAN's bands or a semimetal's gap on the k-mesh. They aren't statistical, and leave out the method's own error."}, "search": ["the learned potential PET-MAD, with D3's dispersion, relaxed 30 placings of 2 pairs of endings, and has a work of separation of 0.47 J/m² for this one", "LiAlSi(100) is made neutral by a partly filled outer plane, and ends, before relaxing and in 2 cells of its face, in Si, Li₂Al₂ at 1.5 Å, Si₂ at 3.0 Å", "SnO ends, before relaxing and in one cell of its face, in Sn, O₂ at 1.2 Å, Sn at 2.3 Å"], "other_endings": ["in the same DFT with LiAlSi ending in LiAl, Si₂ at 1.5 Å, Li₂Al₂ at 3.0 Å, which ranks 0.02 J/m² behind: valence offset −0.29 eV, conduction offset −0.51 eV, dipole +0.11 eV and work of separation 0.47 J/m², with a bare ionisation energy of 3.98 eV for LiAlSi and Sn–Al nearest across (its joined cell's furthest atom, of Li, moved 2.34 Å; less sure, for charge in r²SCAN's own bands, states deep in a bare slab's gap, a rearranged joined cell and a rearranged bare slab)", "another pair of endings ties with the first, in this ranking or in the potential's alone, so its values could have come first"], "bonding": "shortest distance across 2.46 Å (Sn–Si, the film's atom first); contacts within 1.17 times their covalent radii and 0.7 Å of both atoms' shortest: Sn–Si 1.4 per nm² at 2.46 Å, Sn–Li 2.9 per nm² at 2.95–2.96 Å", "structure": {"cell_A": [[0.0, 8.356, 0.0], [-8.356, 0.0, 0.0], [0.0, 0.0, 61.44]], "symbols": "Si Li Al Li Al Si Si Li Al Li Al Si Si Li Al Li Al Si Si Li Al Li Al Si Si Li Al Li Al Si Si Li Al Li Al Si Si Li Al Li Al Si Si Li Al Li Al Si Si Li Al Li Al Si Si Li Al Li Al Si Si Li Al Li Al Si Si Li Al Li Al Si Si Li Al Li Al Si Si Li Al Li Al Si Si Li Al Li Al Si Si Li Al Li Al Si Sn O O Sn Sn O O Sn Sn O O Sn Sn O O Sn Sn O O Sn Sn O O Sn Sn O O Sn Sn O O Sn Sn O O Sn Sn O O Sn Sn O O Sn Sn O O Sn Sn O O Sn Sn O O Sn Sn O O Sn Sn O O Sn Sn O O Sn Sn O O Sn Sn O O Sn Sn O O Sn Sn O O Sn Sn O O Sn Sn O O Sn Sn O O Sn Sn O O Sn", "substrate_atoms": 96, "positions_from_the_learned_potential_A": [[-0.01, 6.27, 6.98], [-6.53, 2.09, 8.27], [-0.0, 4.77, 8.81], [-1.83, 2.09, 8.25], [-4.18, 3.58, 8.81], [-2.09, 4.18, 10.1], [-6.27, 4.18, 10.1], [-0.0, 0.03, 11.6], [-2.09, 2.09, 11.54], [-0.0, 4.15, 11.61], [-6.27, 2.09, 11.54], [-8.36, 6.27, 13.05], [-8.36, 2.09, 13.05], [-2.09, 6.27, 14.52], [-8.36, 4.18, 14.52], [-2.09, 2.09, 14.52], [-4.18, 4.18, 14.52], [-2.09, 4.18, 16.0], [-6.27, 4.18, 16.0], [-4.18, 4.18, 17.48], [-2.09, 2.09, 17.48], [0.0, 4.18, 17.48], [-6.27, 2.09, 17.48], [0.0, 6.27, 18.96], [-8.36, 2.09, 18.96], [-6.27, 2.09, 20.43], [-0.0, 4.18, 20.43], [-2.09, 2.09, 20.43], [-0.0, 0.0, 20.43], [-2.09, 4.18, 21.91], [-6.27, 4.18, 21.91], [-4.18, 4.18, 23.39], [-2.09, 2.09, 23.39], [0.0, 4.18, 23.39], [-2.09, 6.27, 23.39], [-0.0, 6.27, 24.86], [-0.0, 2.09, 24.86], [-2.08, 6.26, 26.31], [-8.35, 4.16, 26.36], [-2.1, 2.09, 26.29], [-0.01, 0.01, 26.35], [-2.07, 4.19, 27.81], [-6.26, 4.2, 27.82], [-0.05, 8.08, 29.7], [-1.52, 2.08, 29.02], [-8.33, 4.47, 29.69], [-6.84, 2.1, 29.03], [-0.01, 2.1, 30.85], [-4.19, 2.09, 6.98], [-2.35, 6.26, 8.27], [-4.18, 0.59, 8.81], [-6.01, 6.26, 8.25], [-0.0, 7.76, 8.81], [-6.27, 8.36, 10.1], [-2.09, 0.0, 10.1], [-4.18, 4.21, 11.6], [-6.27, 6.27, 11.54], [-4.18, 8.33, 11.61], [-2.09, 6.26, 11.54], [-4.18, 2.09, 13.05], [-4.18, 6.27, 13.05], [-6.27, 2.09, 14.52], [-4.18, 8.36, 14.52], [-6.27, 6.27, 14.52], [-8.36, 8.36, 14.52], [-6.27, 0.0, 16.0], [-2.09, 8.36, 16.0], [-8.36, 8.36, 17.48], [-6.27, 6.27, 17.48], [-4.18, 0.0, 17.48], [-2.09, 6.27, 17.48], [-4.18, 2.09, 18.96], [-4.18, 6.27, 18.96], [-2.09, 6.27, 20.43], [-4.18, 0.0, 20.43], [-6.27, 6.27, 20.43], [-4.18, 4.18, 20.43], [-6.27, 8.36, 21.91], [-2.09, 0.0, 21.91], [0.0, 0.0, 23.39], [-6.27, 6.27, 23.39], [-4.18, 0.0, 23.39], [-6.27, 2.09, 23.39], [-4.18, 2.09, 24.86], [-4.18, 6.27, 24.86], [-6.26, 2.1, 26.29], [-4.19, 8.35, 26.36], [-6.28, 6.27, 26.31], [-4.17, 4.18, 26.36], [-6.29, 8.35, 27.81], [-2.1, 8.34, 27.81], [-4.1, 3.78, 29.61], [-6.32, 6.27, 29.27], [-4.26, 0.27, 29.59], [-2.06, 6.28, 29.27], [-4.19, 6.19, 30.46], [-8.34, 2.11, 54.46], [-1.65, 1.28, 53.28], [-7.51, 0.44, 53.28], [-0.82, 7.96, 52.11], [-8.34, 2.11, 49.52], [-1.66, 1.27, 48.35], [-7.51, 0.44, 48.35], [-0.82, 7.96, 47.18], [-8.34, 2.11, 44.69], [-1.66, 1.27, 43.52], [-7.51, 0.44, 43.51], [-0.82, 7.96, 42.34], [-8.34, 2.11, 39.85], [-1.66, 1.27, 38.68], [-7.51, 0.44, 38.68], [-0.82, 7.96, 37.51], [-8.34, 2.11, 34.74], [-1.68, 1.26, 33.61], [-7.46, 0.41, 33.61], [-0.82, 7.94, 32.47], [-4.99, 3.79, 54.46], [-6.67, 2.95, 53.28], [-4.16, 2.11, 53.28], [-5.83, 1.28, 52.11], [-5.0, 3.78, 49.52], [-6.67, 2.94, 48.35], [-4.16, 2.11, 48.35], [-5.84, 1.27, 47.18], [-5.0, 3.78, 44.69], [-6.67, 2.94, 43.52], [-4.16, 2.11, 43.51], [-5.84, 1.27, 42.34], [-5.0, 3.78, 39.85], [-6.67, 2.94, 38.68], [-4.16, 2.11, 38.68], [-5.84, 1.27, 37.51], [-5.07, 3.74, 34.97], [-6.65, 2.97, 33.59], [-4.17, 2.12, 33.86], [-5.75, 1.26, 32.51], [-6.67, 7.13, 54.46], [-8.34, 6.29, 53.28], [-5.83, 5.46, 53.28], [-7.5, 4.62, 52.11], [-6.67, 7.12, 49.52], [-8.34, 6.29, 48.35], [-5.83, 5.45, 48.35], [-7.51, 4.62, 47.18], [-6.67, 7.12, 44.69], [-8.34, 6.29, 43.52], [-5.83, 5.45, 43.51], [-7.51, 4.62, 42.34], [-6.67, 7.12, 39.85], [-8.34, 6.29, 38.68], [-5.83, 5.45, 38.68], [-7.51, 4.62, 37.51], [-6.75, 7.16, 34.93], [-8.35, 6.3, 33.73], [-5.88, 5.47, 33.78], [-7.52, 4.64, 32.47], [-3.32, 0.44, 54.46], [-5.0, 7.96, 53.28], [-2.49, 7.13, 53.28], [-4.16, 6.29, 52.11], [-3.33, 0.44, 49.52], [-5.0, 7.96, 48.35], [-2.49, 7.12, 48.35], [-4.16, 6.29, 47.18], [-3.33, 0.44, 44.69], [-5.0, 7.96, 43.52], [-2.49, 7.12, 43.51], [-4.16, 6.29, 42.34], [-3.33, 0.44, 39.85], [-5.0, 7.96, 38.68], [-2.49, 7.12, 38.68], [-4.16, 6.29, 37.51], [-3.26, 0.5, 34.97], [-4.97, 7.95, 33.88], [-2.46, 7.12, 33.78], [-4.17, 6.3, 32.91], [-1.65, 5.46, 54.46], [-3.33, 4.62, 53.28], [-0.82, 3.79, 53.28], [-2.49, 2.95, 52.11], [-1.66, 5.45, 49.52], [-3.33, 4.62, 48.35], [-0.82, 3.78, 48.35], [-2.49, 2.94, 47.18], [-1.66, 5.45, 44.69], [-3.33, 4.62, 43.52], [-0.82, 3.78, 43.51], [-2.49, 2.94, 42.34], [-1.66, 5.45, 39.85], [-3.33, 4.62, 38.68], [-0.82, 3.78, 38.68], [-2.49, 2.94, 37.51], [-1.59, 5.43, 34.94], [-3.37, 4.64, 33.89], [-0.87, 3.82, 33.63], [-2.58, 2.97, 32.51]], "relaxed_positions_A": [[-0.01, 6.27, 6.98], [-6.53, 2.09, 8.27], [-0.0, 4.77, 8.81], [-1.83, 2.09, 8.25], [-4.18, 3.58, 8.81], [-2.09, 4.18, 10.1], [-6.27, 4.18, 10.1], [-0.0, 0.03, 11.6], [-2.09, 2.09, 11.54], [-0.0, 4.15, 11.61], [-6.27, 2.09, 11.54], [-8.36, 6.27, 13.05], [-8.36, 2.09, 13.05], [-2.09, 6.27, 14.52], [-8.36, 4.18, 14.52], [-2.09, 2.09, 14.52], [-4.18, 4.18, 14.52], [-2.09, 4.18, 16.0], [-6.27, 4.18, 16.0], [-4.18, 4.18, 17.48], [-2.09, 2.09, 17.48], [0.0, 4.18, 17.48], [-6.27, 2.09, 17.48], [0.0, 6.27, 18.96], [-8.36, 2.09, 18.96], [-6.27, 2.09, 20.43], [0.0, 4.18, 20.43], [-2.09, 2.09, 20.43], [0.0, 0.0, 20.43], [-2.09, 4.18, 21.91], [-6.27, 4.18, 21.91], [-4.18, 4.18, 23.39], [-2.09, 2.09, 23.39], [0.0, 4.18, 23.39], [-2.09, 6.27, 23.39], [0.0, 6.27, 24.86], [0.0, 2.09, 24.86], [-2.09, 6.26, 26.34], [-8.35, 4.15, 26.37], [-2.11, 2.08, 26.3], [-0.0, 0.03, 26.37], [-2.11, 4.18, 27.84], [-6.25, 4.19, 27.85], [-0.05, 8.1, 29.69], [-1.59, 2.1, 29.06], [-8.31, 4.45, 29.67], [-6.77, 2.08, 29.06], [0.0, 2.1, 30.85], [-4.19, 2.09, 6.98], [-2.35, 6.26, 8.27], [-4.18, 0.59, 8.81], [-6.01, 6.26, 8.25], [-0.0, 7.76, 8.81], [-6.27, 8.36, 10.1], [-2.09, 0.0, 10.1], [-4.18, 4.21, 11.6], [-6.27, 6.27, 11.54], [-4.18, 8.33, 11.61], [-2.09, 6.26, 11.54], [-4.18, 2.09, 13.05], [-4.18, 6.27, 13.05], [-6.27, 2.09, 14.52], [-4.18, 8.36, 14.52], [-6.27, 6.27, 14.52], [-8.36, 8.36, 14.52], [-6.27, 0.0, 16.0], [-2.09, 8.36, 16.0], [-8.36, 8.36, 17.48], [-6.27, 6.27, 17.48], [-4.18, 0.0, 17.48], [-2.09, 6.27, 17.48], [-4.18, 2.09, 18.96], [-4.18, 6.27, 18.96], [-2.09, 6.27, 20.43], [-4.18, 0.0, 20.43], [-6.27, 6.27, 20.43], [-4.18, 4.18, 20.43], [-6.27, 8.36, 21.91], [-2.09, 0.0, 21.91], [0.0, 0.0, 23.39], [-6.27, 6.27, 23.39], [-4.18, 0.0, 23.39], [-6.27, 2.09, 23.39], [-4.18, 2.09, 24.86], [-4.18, 6.27, 24.86], [-6.25, 2.1, 26.3], [-4.18, 8.36, 26.36], [-6.27, 6.27, 26.34], [-4.18, 4.18, 26.36], [-6.25, 8.36, 27.83], [-2.1, 8.35, 27.85], [-4.15, 3.81, 29.63], [-6.3, 6.28, 29.27], [-4.21, 0.27, 29.63], [-2.06, 6.26, 29.27], [-4.18, 6.2, 30.48], [-8.34, 2.12, 54.43], [-1.66, 1.28, 53.25], [-7.51, 0.45, 53.25], [-0.83, 7.97, 52.08], [-8.35, 2.11, 49.49], [-1.66, 1.28, 48.32], [-7.51, 0.44, 48.32], [-0.83, 7.96, 47.15], [-8.35, 2.11, 44.66], [-1.66, 1.28, 43.49], [-7.51, 0.44, 43.48], [-0.83, 7.96, 42.31], [-8.35, 2.11, 39.82], [-1.66, 1.28, 38.65], [-7.51, 0.44, 38.65], [-0.83, 7.96, 37.48], [-8.35, 2.11, 34.79], [-1.69, 1.26, 33.68], [-7.48, 0.42, 33.66], [-0.85, 7.93, 32.52], [-5.0, 3.79, 54.43], [-6.67, 2.95, 53.25], [-4.17, 2.12, 53.25], [-5.84, 1.28, 52.08], [-5.0, 3.78, 49.49], [-6.68, 2.95, 48.32], [-4.17, 2.11, 48.32], [-5.84, 1.28, 47.15], [-5.0, 3.78, 44.66], [-6.68, 2.95, 43.49], [-4.17, 2.11, 43.48], [-5.84, 1.28, 42.31], [-5.0, 3.78, 39.82], [-6.68, 2.95, 38.65], [-4.17, 2.11, 38.65], [-5.84, 1.28, 37.48], [-5.05, 3.73, 35.0], [-6.64, 2.96, 33.67], [-4.17, 2.11, 33.88], [-5.77, 1.26, 32.54], [-6.67, 7.13, 54.43], [-8.35, 6.3, 53.25], [-5.84, 5.46, 53.25], [-7.51, 4.62, 52.08], [-6.67, 7.12, 49.49], [-8.35, 6.29, 48.32], [-5.84, 5.45, 48.32], [-7.51, 4.62, 47.15], [-6.67, 7.12, 44.66], [-8.35, 6.29, 43.49], [-5.84, 5.45, 43.48], [-7.51, 4.62, 42.31], [-6.67, 7.12, 39.82], [-8.35, 6.29, 38.65], [-5.84, 5.45, 38.65], [-7.51, 4.62, 37.48], [-6.75, 7.17, 34.98], [-8.35, 6.29, 33.82], [-5.83, 5.48, 33.9], [-7.49, 4.64, 32.52], [-3.33, 0.45, 54.43], [-5.0, 7.97, 53.25], [-2.5, 7.13, 53.25], [-4.17, 6.29, 52.08], [-3.33, 0.44, 49.49], [-5.01, 7.96, 48.32], [-2.5, 7.12, 48.32], [-4.17, 6.29, 47.15], [-3.33, 0.44, 44.66], [-5.01, 7.96, 43.49], [-2.5, 7.12, 43.48], [-4.17, 6.29, 42.31], [-3.33, 0.44, 39.82], [-5.01, 7.96, 38.65], [-2.5, 7.12, 38.65], [-4.17, 6.29, 37.48], [-3.29, 0.5, 35.01], [-4.99, 7.97, 33.9], [-2.51, 7.1, 33.9], [-4.17, 6.29, 32.94], [-1.66, 5.46, 54.43], [-3.33, 4.62, 53.25], [-0.83, 3.79, 53.25], [-2.5, 2.95, 52.08], [-1.66, 5.45, 49.49], [-3.33, 4.62, 48.32], [-0.83, 3.78, 48.32], [-2.5, 2.95, 47.15], [-1.66, 5.45, 44.66], [-3.33, 4.62, 43.49], [-0.83, 3.78, 43.48], [-2.5, 2.95, 42.31], [-1.66, 5.45, 39.82], [-3.33, 4.62, 38.65], [-0.83, 3.78, 38.65], [-2.5, 2.95, 37.48], [-1.59, 5.41, 34.98], [-3.35, 4.61, 33.9], [-0.86, 3.8, 33.67], [-2.57, 2.96, 32.54]], "largest_force_eV_per_A": 0.02}, "notes_on_the_results": {"warnings": ["LiAlSi's bare levels, and so the dipole, are those of its partly filled plane, and may be far from a real surface's. So may the line-up, where the crystals hardly bond.", "r²SCAN all but closes SnO's gap, so its edges are less sure.", "In r²SCAN's narrower gaps the two crystals' bands overlap, so charge that passes between them may make the offsets too small."]}, "run_times": ["structure search with the learned potential PET-MAD and D3 (196 atoms): 440 s on 16 vCPUs (AMD EPYC).", "r²SCAN+rVV10 potentials and edges of a bulk crystal in our DFT code, 2 runs (3 to 4 atoms): 7 to 9 s each on 16 vCPUs (Intel Xeon).", "HSE06 band edges of a bulk crystal in our DFT code, 2 runs (3 to 4 atoms): 5 to 8 s each on 16 vCPUs (AMD EPYC).", "r²SCAN+rVV10 relaxation of a slab in our DFT code, 5 runs (96 to 196 atoms): 67 to 518 s each on 16 vCPUs (AMD EPYC, Intel Xeon).", "r²SCAN+rVV10 single point of a slab in our DFT code, 2 runs (196 atoms): 186 to 245 s each on 60 vCPUs (Intel Xeon).", "r²SCAN+rVV10 single point of a slab in our DFT code, 3 runs (96 to 100 atoms): 52 to 174 s each on 16 vCPUs (AMD EPYC, Intel Xeon)."]}